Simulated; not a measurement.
{"property": "segregation of a dopant, solute or vacancy to a planar fault", "host": "SiC", "host_structure": "4H", "fault": "single Shockley stacking fault (3,1) on (0 0 0 1)", "guest": "Sc on a site of Si, at a charge of −1", "series": ["Guests on sites of Si at the single Shockley stacking fault (3,1) on (0 0 0 1) in 4H-SiC"], "definition": "A segregation energy is that of the cell with the guest at a site, less that with it at the reference, 13.5 Å from the fault's middle. A negative one means that the fault binds the guest. The fault's numbers are Zhdanov's, counted towards the Si face. The cell has a uniform background of opposite charge, and no free carriers. The record is for this charge alone, which needn't be the stable one. The fault is polar: in r²SCAN an electron's potential energy steps by −0.009 eV across it, as the height rises towards the cation face. So a negative guest lies 0.009 eV higher anywhere below the fault, until free carriers screen the step. Its energies are shifted to count from the crystal on the other side, with the repeated cell's own field taken out. Every method takes r²SCAN's step, so they agree more than they otherwise would. The perfect crystal has two unlike sites, and the reference is the lower, which is cubic. Far from the fault the hexagonal one lies 0.259 eV higher in r²SCAN, and that much of such a site's energy isn't the fault's doing.", "method": "r²SCAN in VASP 6.6.1, with plane waves and PAW, in a fixed periodic cell of 288 sites, in which the faults lie 30 Å apart and the guest 10.7 Å from its images. The learned potential PET-MAD, which knows no charge, relaxed 24 starts, with the guest or its neighbours pushed off each site. r²SCAN relaxed every atom, from each ideal site, shaken and without symmetry. It took the PAW files C, Si and Sc_sv, and our own optimiser moved the atoms. Any Bader charges are critic2's, on VASP's grid, and any moments are within the PAW spheres. The plane waves had a cutoff of 500 eV, with Gaussian smearing of 0.01 eV, and energies are taken to zero width. The k-mesh was 2×2×1, shifted off Γ. Each final structure was run with and without spin, unless it had closed shells and a gap of over 0.4 eV, and the lower state kept. HSE06 and PBEsol repeated the main sites as single points on r²SCAN's structures, at 500 and 500 eV. The structures were scaled by 1.001 for PBEsol, which brings the pure host to that functional's own volume. HSE06 began from r²SCAN's spin, at the one k-point (¼, ¼, ¼) and with a coarser grid for the orbitals, and its energies add r²SCAN's change from those to its own mesh and grid. There is no spin–orbit coupling, and no vibration or temperature. Neighbours are listed out to 2.30 Å, or to 1.22 times the nearest one's distance if that is more. The clean fault's and the perfect crystal's values are from smaller cells, with their own meshes and cutoffs. VASP's warning BRMIX is harmless where it comes from starting a charged cell with neutral atoms' densities.", "known_errors": "No segregation energy has been checked against a measurement. Wider or longer cells moved ten guests' energies by 0.003 eV (3%) on average, and at most by 0.019. A search with about three times the starts, and harder shakes, changed one of 32 cases drawn at random by over 0.01 eV: an interstitial H, by 0.08. None of those guests had a lone pair. Any checks and tests that are quoted were made in another program, our DFT code, on like cells. On 33 cases in semiconductors, the two programs' segregation energies differed on average by 0.005 eV (2%) in r²SCAN and 0.004 (2%) in HSE06, and at most by 0.04 of 1.5 eV.", "segregation_energy_on_the_site_nearest_the_fault's_middle_eV": {"r2SCAN": 0.223, "HSE06": 0.219, "PBEsol": 0.189}, "agreement": "The methods agree on the sign. They span 0.034, or 16% of their mean size.", "lowest_site_near_the_fault": {"height_ang": 4.09, "segregation_energy_eV": {"r2SCAN": -0.045, "HSE06": -0.053, "PBEsol": -0.041}}, "sites": [{"height_ang": -0.95, "segregation_energy_eV": {"r2SCAN": 0.223, "HSE06": 0.219, "PBEsol": 0.189}, "r2SCAN": {"without_the_guest": {"stacking": "cubic", "neighbours_ang": "3 C at 1.883, 1 C at 1.888"}, "neighbours_ang": "3 C at 2.101, 1 C at 2.115", "move_off_the_site_ang": 0.01, "bader_charge_e": 1.7, "gap_on_a_mesh_that_misses_the_band_edges_eV": 2.54}}, {"height_ang": 1.57, "segregation_energy_eV": {"r2SCAN": 0.162, "HSE06": 0.147, "PBEsol": 0.133}, "r2SCAN": {"without_the_guest": {"stacking": "hexagonal", "neighbours_ang": "3 C at 1.884, 1 C at 1.893"}, "neighbours_ang": "3 C at 2.103, 1 C at 2.111", "move_off_the_site_ang": 0.01, "bader_charge_e": 1.7, "gap_on_a_mesh_that_misses_the_band_edges_eV": 2.55}}, {"height_ang": -3.47, "segregation_energy_eV": {"r2SCAN": 0.027}, "r2SCAN": {"without_the_guest": {"stacking": "cubic", "neighbours_ang": "3 C at 1.882, 1 C at 1.888"}, "neighbours_ang": "3 C at 2.106, 1 C at 2.142", "move_off_the_site_ang": 0.07, "bader_charge_e": 1.7, "gap_on_a_mesh_that_misses_the_band_edges_eV": 2.46}}, {"height_ang": 4.09, "segregation_energy_eV": {"r2SCAN": -0.045, "HSE06": -0.053, "PBEsol": -0.041}, "r2SCAN": {"without_the_guest": {"stacking": "hexagonal", "neighbours_ang": "3 C at 1.884, 1 C at 1.893"}, "neighbours_ang": "3 C at 2.108, 1 C at 2.140", "move_off_the_site_ang": 0.08, "bader_charge_e": 1.7, "gap_on_a_mesh_that_misses_the_band_edges_eV": 2.44}}, {"height_ang": -13.54, "role": "the reference", "stands_at_eV": 0.009, "r2SCAN": {"without_the_guest": {"stacking": "cubic", "neighbours_ang": "3 C at 1.882, 1 C at 1.888"}, "neighbours_ang": "3 C at 2.107, 1 C at 2.142", "move_off_the_site_ang": 0.07, "bader_charge_e": 1.7, "gap_on_a_mesh_that_misses_the_band_edges_eV": 2.18}}, {"height_ang": 14.16, "segregation_energy_eV": {"r2SCAN": 0.259}, "r2SCAN": {"without_the_guest": {"stacking": "hexagonal", "neighbours_ang": "3 C at 1.885, 1 C at 1.894"}, "neighbours_ang": "3 C at 2.103, 1 C at 2.111", "move_off_the_site_ang": 0.0, "bader_charge_e": 1.7, "gap_on_a_mesh_that_misses_the_band_edges_eV": 2.18}}], "clean_fault_r2SCAN": {"energy_mJ_per_m2": 15.1, "expansion_along_the_normal_ang": 0.001, "volume_for_each_site_ang3": 10.32}, "perfect_crystal_r2SCAN": {"space_group": "P6_3mc (186)", "unstrained_cell_to_which_the_indices_refer": {"a_ang": 3.076, "b_ang": 3.076, "c_ang": 10.071, "alpha": 90.0, "beta": 90.0, "gamma": 120.0}, "bulk_modulus_at_fixed_shape_and_sites_GPa": 228, "unstrained_gap_on_its_own_denser_mesh_eV": 2.61}, "structures_r2SCAN": {"about": "The atoms are those nearest the guest, in Å from it, with z along the fault's normal.", "cell_ang": [[9.228, -5.328, 0.0], [0.0, 10.655, 0.0], [-1.538, -0.888, 30.214]], "at_a_height_of_-0.95_ang": ["Sc 0.000 0.000 0.000", "C -1.712 -0.988 -0.713", "C 0.000 1.977 -0.713", "C 1.712 -0.988 -0.713", "C 0.001 0.001 2.115", "Si -1.567 -2.675 -0.026", "Si 1.567 -2.675 -0.026", "Si -3.100 -0.020 -0.026", "Si 1.533 2.695 -0.026", "Si 3.100 -0.020 -0.026", "Si -1.533 2.695 -0.026", "Si -1.538 0.889 2.545", "Si 0.001 -1.777 2.545", "Si 1.540 0.889 2.545", "Si -0.001 1.809 -2.536", "Si 1.566 -0.905 -2.536", "Si -1.567 -0.905 -2.536"], "at_the_reference": ["Sc 0.000 0.000 0.000", "C -1.739 -1.004 -0.637", "C 0.000 2.008 -0.637", "C 1.739 -1.004 -0.637", "C -0.001 0.000 2.142", "C 0.000 0.000 -3.039", "Si -1.578 -0.911 -2.453", "Si 0.001 1.823 -2.453", "Si 1.579 -0.911 -2.453", "Si 1.537 2.700 0.056", "Si 3.107 -0.019 0.056", "Si -1.570 -2.681 0.056", "Si 1.570 -2.680 0.056", "Si -3.107 -0.019 0.056", "Si -1.536 2.700 0.056", "Si 1.533 0.886 2.609", "Si -0.001 -1.772 2.608", "Si -1.535 0.886 2.609"]}, "run_times": ["r²SCAN relaxation of the perfect crystal, in VASP (8 atoms): 614 s on 16 vCPUs (AMD EPYC).", "r²SCAN relaxation of a fault, with single points of it and of the perfect crystal, in VASP, 2 runs (24 to 40 atoms): 473 to 1,213 s each on 32 vCPUs (AMD EPYC).", "a search of a guest's sites and forms on the learned potential PET-MAD (288 atoms): 117 s on 16 vCPUs (Intel Xeon).", "r²SCAN runs of the wide cell without a guest, in VASP, 2 runs (288 atoms): 1,540 to 6,084 s each on 32 vCPUs (AMD EPYC).", "r²SCAN relaxation and single point of a guest at one site, in VASP, 6 runs (288 atoms): 4,046 to 6,318 s each on 32 vCPUs (AMD EPYC, Intel Xeon).", "HSE06 single points on r²SCAN's structures, in VASP, 4 runs (288 atoms): 2,441 to 3,920 s each on 32 vCPUs (AMD EPYC).", "PBEsol search for the perfect crystal's volume, in VASP (8 atoms): 41 s on 16 vCPUs (AMD EPYC).", "PBEsol single points on r²SCAN's structures, in VASP, 4 runs (288 atoms): 354 to 585 s each on 32 vCPUs (AMD EPYC, Intel Xeon)."]}